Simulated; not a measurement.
{"series": "Wet etching by H₃O⁺ (hydrolysis), with 3 further water molecules: Si–OSiH₃, with F or CH₃ on the centre", "what_changes": "the number of CH₃ groups on the centre", "about": "These values are gathered from the members' own records, and the series may have further members that aren't given here. A pair of members is compared in the methods that have both. The methods disagree on it if two put it in opposite orders, each by more than any stated margin, and it's otherwise too close to tell if one is within that margin. Signs are counted likewise. A percentage is null where the mean size is within the margin. Agreement between methods doesn't show that they're right.", "quantities": [{"quantity": "the free-energy barrier at 25 °C, in kJ/mol, as the largest rise from the separate reactants, their complex or an intermediate", "methods_and_checks": ["Each cluster is a free molecule, whose name gives the bond that breaks after a dash, or as atoms 1 and 2 of its SMILES, and one step's rate isn't a film's etch rate. The functionals' values are def2-TZVPD single points by PySCF 2.15.1, in SMD water unless another continuum is named, on B3LYP-D4's structures, which a learned potential proposed, and with B3LYP-D4's vibrations. Any CCSD(T) is Psi4 1.11's DLPNO, with MP2's correction to the basis limit and ωB97M-V's solvation. The separate reactants are the cluster alone, and the etchant with its waters, each at 1 mol/L but for water, which is pure. Every method's barrier is along the path whose top is the lowest found by ωB97M-V, though it may start from a minimum beside that path, and every method's highest free energy is on that same path, which needn't be the lowest by the other methods. These calculations missed their check against measurements. ωB97M-V's barriers are 13 kJ/mol (17%) off on average for molecules in water, and order 49 of 53 clearly different pairs rightly, but its differences are about as far off as the measured ones are large. Against films' etch rates it's 27 kJ/mol (30%) off for Si, Ge and their compounds, and 44 (54%) too low for metals' oxides. It orders only 24 of 35 clear pairs of films rightly, and wrongly makes nitride faster than silica in dilute HF, and Ge slower than Si in H₂O₂.", "H₃O⁺ has to stay beside the bond, and one of its own few waters attacks, so its barrier is probably higher than in a bath. ", "Water's own path also runs in such a bath, so a barrier above water's doesn't mean that this etchant slows the step."], "members": [{"member": "SiF₃–OSiH₃", "note": "Associative.", "PBE0-D3(BJ)": 65.9, "r²SCAN-D4": 60.6, "LC-ωPBE-D3(BJ)": 69.6, "CCSD(T)": 80.5, "ωB97M-V in C-PCM": 93.6}, {"member": "Si(CH₃)F₂–OSiH₃", "note": "Associative.", "PBE0-D3(BJ)": 96.3, "r²SCAN-D4": 89.4, "LC-ωPBE-D3(BJ)": 96.2, "CCSD(T)": 105.8, "ωB97M-V in C-PCM": 108.6}, {"member": "Si(CH₃)₂F–OSiH₃", "note": "Associative. Its record lists a doubt.", "PBE0-D3(BJ)": 99.4, "r²SCAN-D4": 95.4, "LC-ωPBE-D3(BJ)": 100.1, "ωB97M-V in C-PCM": 95.5}, {"member": "Si(CH₃)₃–OSiH₃", "note": "Direct.", "PBE0-D3(BJ)": 98.8, "r²SCAN-D4": 101.2, "LC-ωPBE-D3(BJ)": 96.4, "CCSD(T)": 99.5, "ωB97M-V in C-PCM": 98.4}]}, {"quantity": "the path's highest free energy above the separate reactants at 25 °C, in kJ/mol", "methods_and_checks": ["Each cluster is a free molecule, whose name gives the bond that breaks after a dash, or as atoms 1 and 2 of its SMILES, and one step's rate isn't a film's etch rate. The functionals' values are def2-TZVPD single points by PySCF 2.15.1, in SMD water unless another continuum is named, on B3LYP-D4's structures, which a learned potential proposed, and with B3LYP-D4's vibrations. Any CCSD(T) is Psi4 1.11's DLPNO, with MP2's correction to the basis limit and ωB97M-V's solvation. The separate reactants are the cluster alone, and the etchant with its waters, each at 1 mol/L but for water, which is pure. Every method's barrier is along the path whose top is the lowest found by ωB97M-V, though it may start from a minimum beside that path, and every method's highest free energy is on that same path, which needn't be the lowest by the other methods. These calculations missed their check against measurements. ωB97M-V's barriers are 13 kJ/mol (17%) off on average for molecules in water, and order 49 of 53 clearly different pairs rightly, but its differences are about as far off as the measured ones are large. Against films' etch rates it's 27 kJ/mol (30%) off for Si, Ge and their compounds, and 44 (54%) too low for metals' oxides. It orders only 24 of 35 clear pairs of films rightly, and wrongly makes nitride faster than silica in dilute HF, and Ge slower than Si in H₂O₂.", "H₃O⁺ has to stay beside the bond, and one of its own few waters attacks, so its barrier is probably higher than in a bath. ", "Water's own path also runs in such a bath, so a barrier above water's doesn't mean that this etchant slows the step."], "members": [{"member": "SiF₃–OSiH₃", "PBE0-D3(BJ)": 65.9, "r²SCAN-D4": 60.6, "LC-ωPBE-D3(BJ)": 69.6, "CCSD(T)": 80.5, "ωB97M-V in C-PCM": 93.6}, {"member": "Si(CH₃)F₂–OSiH₃", "PBE0-D3(BJ)": 96.3, "r²SCAN-D4": 89.4, "LC-ωPBE-D3(BJ)": 96.2, "CCSD(T)": 105.8, "ωB97M-V in C-PCM": 108.6}, {"member": "Si(CH₃)₂F–OSiH₃", "PBE0-D3(BJ)": 99.4, "r²SCAN-D4": 95.4, "LC-ωPBE-D3(BJ)": 100.1, "ωB97M-V in C-PCM": 95.5}, {"member": "Si(CH₃)₃–OSiH₃", "PBE0-D3(BJ)": 98.8, "r²SCAN-D4": 101.2, "LC-ωPBE-D3(BJ)": 96.4, "CCSD(T)": 99.5, "ωB97M-V in C-PCM": 98.4}]}]}